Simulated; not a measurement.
{"formula": "Mg4P6N12Te", "space_group": "I-43m", "property": "infrared spectrum", "method": {"name": "r²SCAN, from the harmonic vibrations at Γ and the Born charges", "program": "dft", "known_error": "In our tests of r²SCAN on 200 measured infrared and Raman lines of 41 crystals, half of the frequencies were within 1.6% and nine in ten within 7%, soft ones worst, but no intensity was compared with a measurement."}, "notes": ["By symmetry, the optical modes are 3A1 + 5E, seen in Raman spectra alone; 10T2, seen in both Raman and infrared spectra; and 2A2 + 7T1, seen in neither.", "Only a few kinds of bond are examined in naming a mode's motion, so it may also stretch others.", "The lines are at their harmonic, transverse frequencies. Stability away from Γ wasn't calculated. Intensities are areas, averaged over directions and for a mole of the formula as it's written. A relative one has the largest as 100, and is null where symmetry forbids the line. Only the main shares of the kinetic energy are given.", "The values leave out spin–orbit coupling.", "The remaining notes are on the crystal's structure and ground state.", "The gap in r²SCAN is typically 20 to 30% too narrow, by our tests.", "With spin–orbit coupling a gap in r²SCAN is usually too narrow, so it needn't be nearer the real one than the gap without."], "structure": {"cell": {"a": 8.411}, "sites": [["Mg", "8c", 0.1874, 0.1874, 0.1874], ["P", "12d", 0.25, 0.5, 0], ["N", "24g", 0.1451, 0.1451, 0.4256], ["Te", "2a", 0, 0, 0]], "relaxed_in": "r²SCAN", "starting_structure": "a guess, made by putting other elements into another crystal's structure, and relaxing or resizing it with learned potentials"}, "values": {"infrared_active_lines": 10, "strongest_line_cm-1": 1036, "its_intensity_km_per_mol": 15088, "total_intensity_km_per_mol": 29353, "highest_polar_longitudinal_frequency_cm-1": 1169, "lines": [{"frequency_cm-1": 105, "symmetry": "T2", "relative_intensity": 0, "raman_active": true, "kinetic_energy": "Te 68%"}, {"frequency_cm-1": 166, "symmetry": "T1", "relative_intensity": null, "raman_active": false, "kinetic_energy": "N 39%, Mg 36%, P 25%"}, {"frequency_cm-1": 200, "symmetry": "T2", "relative_intensity": 3, "raman_active": true, "kinetic_energy": "N 68%, Mg 20%"}, {"frequency_cm-1": 275, "symmetry": "A1", "relative_intensity": null, "raman_active": true, "kinetic_energy": "Mg 83%, N 17%"}, {"frequency_cm-1": 278, "symmetry": "T2", "relative_intensity": 2, "raman_active": true, "kinetic_energy": "Mg 85%"}, {"frequency_cm-1": 290, "symmetry": "E", "relative_intensity": null, "raman_active": true, "kinetic_energy": "Mg 95%"}, {"frequency_cm-1": 295, "symmetry": "A2", "relative_intensity": null, "raman_active": false, "kinetic_energy": "P 79%, N 21%"}, {"frequency_cm-1": 303, "symmetry": "T1", "relative_intensity": null, "raman_active": false, "kinetic_energy": "N 45%, Mg 30%, P 25%"}, {"frequency_cm-1": 330, "symmetry": "T2", "relative_intensity": 5, "raman_active": true, "kinetic_energy": "N 45%, Mg 44%"}, {"frequency_cm-1": 401, "symmetry": "E", "relative_intensity": null, "raman_active": true, "kinetic_energy": "N 79%, P 20%"}, {"frequency_cm-1": 403, "symmetry": "T1", "relative_intensity": null, "raman_active": false, "kinetic_energy": "N 47%, P 37%, Mg 17%"}, {"frequency_cm-1": 408, "symmetry": "A1", "relative_intensity": null, "raman_active": true, "kinetic_energy": "N 85%"}, {"frequency_cm-1": 444, "symmetry": "T2", "relative_intensity": 3, "raman_active": true, "kinetic_energy": "N 76%"}, {"frequency_cm-1": 537, "symmetry": "T1", "relative_intensity": null, "raman_active": false, "kinetic_energy": "P 52%, N 32%, Mg 16%"}, {"frequency_cm-1": 554, "symmetry": "T2", "relative_intensity": 27, "raman_active": true, "kinetic_energy": "N 50%, P 47%"}, {"frequency_cm-1": 604, "symmetry": "T2", "relative_intensity": 12, "raman_active": true, "kinetic_energy": "N 49%, P 42%"}, {"frequency_cm-1": 672, "symmetry": "E", "relative_intensity": null, "raman_active": true, "kinetic_energy": "P 58%, N 40%"}, {"frequency_cm-1": 690, "symmetry": "A1", "relative_intensity": null, "raman_active": true, "kinetic_energy": "N 97%"}, {"frequency_cm-1": 716, "symmetry": "T1", "relative_intensity": null, "raman_active": false, "kinetic_energy": "N 69%, P 30%"}, {"frequency_cm-1": 732, "symmetry": "E", "relative_intensity": null, "raman_active": true, "kinetic_energy": "N 87%"}, {"frequency_cm-1": 829, "symmetry": "T2", "relative_intensity": 29, "raman_active": true, "kinetic_energy": "P 60%, N 40%", "motion": "stretches P–N"}, {"frequency_cm-1": 875, "symmetry": "T2", "relative_intensity": 12, "raman_active": true, "kinetic_energy": "P 53%, N 47%", "motion": "stretches P–N"}, {"frequency_cm-1": 983, "symmetry": "A2", "relative_intensity": null, "raman_active": false, "kinetic_energy": "N 79%, P 21%", "motion": "stretches P–N"}, {"frequency_cm-1": 1036, "symmetry": "T2", "relative_intensity": 100, "raman_active": true, "kinetic_energy": "N 84%, P 16%", "motion": "stretches P–N"}, {"frequency_cm-1": 1058, "symmetry": "T1", "relative_intensity": null, "raman_active": false, "kinetic_energy": "N 84%, P 16%", "motion": "stretches P–N"}, {"frequency_cm-1": 1153, "symmetry": "E", "relative_intensity": null, "raman_active": true, "kinetic_energy": "N 90%", "motion": "stretches P–N"}, {"frequency_cm-1": 1177, "symmetry": "T1", "relative_intensity": null, "raman_active": false, "kinetic_energy": "N 84%, P 16%", "motion": "stretches P–N"}]}, "ground_state": {"method": "r²SCAN", "program": "dft", "energy_above_hull_meV_per_atom": 0, "magnetic_order": "none"}, "notes_on_the_results": {"notes": ["The Born charges, as means over directions and each element's atoms, are 2.02 for Mg, 3.96 for P, −2.54 for N and −1.33 for Te. A line's dipole needn't follow from the mean Born charges, since their principal values run from −3.83 to −1.69 for N. A flat surface's strongest phonon polariton, at which the permittivity is −1, lies at 1139 cm⁻¹."]}, "run_times": {"this_property": ["r²SCAN DFPT Γ-point phonons, permittivity and Born charges with their ground state (23 atoms, 32 k-points, further k-points of its own for the field's response): 31 s on 16 vCPUs (AMD EPYC)."]}}